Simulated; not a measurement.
{"film": "amorphous InGaZnO₄", "defect": "a doubly ionised oxygen vacancy", "series": "Oxygen vacancies in whole cells of amorphous In–Ga–Zn oxides, from film to film", "method": "Plane-wave PAW DFT in our DFT code, at the one k-point (¼, ¼, ¼) and at the film's own fixed lattice. r²SCAN found the structures, with the middle of a smooth cutoff at 330 eV in the searches and then at 540 eV. HSE06, DD-PBE0 and HISS are single points at those structures, at 510 eV. DD-PBE0 has 1/ε∞ = 0.276 of exact exchange, by the film's calculated ε∞, and HISS is a double range-separated hybrid. An even number of electrons was relaxed without spin, and then tested for a lower magnetic state in r²SCAN, but not in the hybrids. \"HSE06, relaxed\" has each structure converged again in HSE06. The search alone was at the k-point (½, ½, ½). A site is named by the metals about its O in the perfect film. A vacancy's site is the O's place that is left over when all O are matched to those by the least movement. The vacancy was relaxed at every O, and again with each near O halfway into it. Further starts came from a learned potential, which relaxed nine hard shakes at every O, and annealed the 16 lowest sites for 16 ps at up to 900 K. The neutral vacancy was relaxed at every O and about the lowest ionised forms, with metals drawn together, but had no anneal of its own, which may raise the level. A neutral form counts only if it keeps its electrons, though one that gives them to the conduction band may lie lower. A minimum or a hop wasn't kept if its atoms that move over 0.5 Å (16 or more, for a neutral form) form a chain across the cell, and so join their own images. A glass can relax for good when it's disturbed. So at low or limiting minima the defect was undone and the film relaxed, and any gain of over 0.05 eV was added back there, and at each minimum that is nearer to that film than to the first. That test can miss a gain, so a low site may still owe some of its depth to one. It can also find a gain that a form hadn't taken, which puts that form too high. A vacancy's O was put back in its own place and in other holes, 24 of them for the lowest sites. Hops between those minima were then tried in rounds, the likeliest to carry the flow first, by nudged elastic bands, and each saddle was converged and relaxed down both sides. It gets the lesser of their gains, and lies no lower than either. A converged elastic band also joins its own ends, at its top, and a low one that failed to was run longer, with twice the images. A band can step over a narrow saddle or a gain, or pass through a minimum or a hop that spans the cell, and so may join its ends too low. A minimum's chain across the cell was counted from the first film. But once the search had ended, up to two refused minima of charge +2 were tested further, if they lay over 0.05 eV under the lowest and had no chain as counted from a film that had relaxed for good. Each was kept if it stayed that low after more tests for a gain, and also after allowing for its change against plain vacancies in a cell four times as large. A gain that those tests found was also added back at any kept minimum that is nearer to its film than to every earlier one. The long-range barrier is the top of the lowest way that was found from a site to its own periodic image, over the cell's lowest site, without the zero-point energy. The diffusivity D is that of one defect in equilibrium on the whole periodic network, as the mean of three axes. The search aims at the lowest way in any direction, so D is often that of one channel, which repeats from cell to cell. Rates are from harmonic transition-state theory with quantum modes and no thermal expansion, times Skodje and Truhlar's tunnelling factor for a parabolic barrier. A prefactor is one saddle's rate divided by exp(−barrier/kT), so it includes the zero-point energy, which the barrier leaves out. Every method's rate has r²SCAN's prefactor, in which any other mode within 15 cm⁻¹ of zero counts as 15. The modes are the whole cell's, at the search's settings. A site's share of the time includes its vibrations' free energy, and a rate from the lowest site counts only for that site's share. Only the sites and saddles that matter most were converged at 540 eV, and have their own hybrids and modes. The rest keep the search's energies, moved as those moved on average, though a hybrid can reorder them by a few tenths of an eV. A linear fit of ours, of the hybrids' energies to interatomic distances, then picked any further minima of charge +2 that a hybrid might put under the lowest, and up to three of those were converged too. One was passed over if it lay in another relaxed film, or if its own or a neighbour's undoing showed a gain in r²SCAN, or by that fit one of over half its depth in a hybrid. No value is the fit's. It also picked saddles to converge, where their assumed heights made a hybrid's way across seem too low or too high. A step's free energy is never taken as lower than that of either end. Where unconverged minima more than halved D in that way, the weightiest were converged too. A missed hop would make D too low, and a missed deeper site too high. A real film also has rarer and deeper sites than one cell, and other defects that trap, so fewer defects should move more slowly there. A formation energy has the Fermi level at the same method's conduction edge, with the atoms at rest, counts O from ½O₂ and H from ½H₂, and has Kumagai and Oba's correction for a charge's images, as the mean over the cell's converged structures at that charge. The level is the Fermi level at which the lowest forms that were found at the two charges tie, wherever they lie in the cell. It's counted from that edge, so one in the gap is negative. D is the vacancy's, as the net flow of O that it carries, and not a tracer's. D at the edge is for the Fermi level at the conduction edge, if the ionised vacancy freely becomes the cell's lowest neutral one, which is assumed not to move. That one's hops would raise it, and a lower neutral form would lower it. It leaves out the charge +1, and the change in vibrations between those two. In, Ga and Zn count as bonded to O within 2.65, 2.35 and 2.5 Å, and to H within 2.45, 2.2 and 2.25. A bond to O is broken or made if it passes that by 0.15 Å on both sides.", "film's_making": "The film is modelled by 8 cubic, periodic and stoichiometric cells of 168 atoms, with no surface and no hydrogen of their own. A learned potential cooled each from a melt, at 10 K/ps from 1,900 to 700 K, at no pressure. r²SCAN relaxed the cells to zero pressure, though a cube keeps a shear stress of about 1 GPa, and aged them: it put a vacancy (neutral, and +2) or a proton at each O, or a hydride beside each metal atom, relaxed, undid that and relaxed again, and kept any form that was over 0.04 eV lower with no O–O or metal–metal bond. A wider search can still find lower ones. A sputtered or ALD film isn't made so, and its structure may differ.", "known_errors": "An ionised vacancy's change fills much of so small a cell, so one cell's figures are rough. In six cells of different compositions, r²SCAN's search went on with more starts at every O, about 65% more hops and a longer anneal at 1,000 K. That found a lower way across in three, by 0.10 to 0.32 eV, and moved the barrier by 0.13 eV (root mean square; 9%) and D at 300 °C by 0.9 of a decade. In 12 cells the lowest site and the two weightiest saddles were converged again in a cell eight times as large, in r²SCAN at the lower cutoff and with no new search. The heights of 19 saddles moved by 0.27 eV (root mean square; 19% of the mean barrier), and by up to 0.8, while 5 didn't converge. None of those cells was of lowered density. A minimum that is nearer to several relaxed films than to the first takes the greatest of their gains, which may be too much. At the search's own sites every method takes r²SCAN's gain, which the lowest has in about a third of the cells. Some of a site's depth in a hybrid may be a gain of the film's that r²SCAN lacks. The remaining tests were of single hops in such films. At the full cutoff and with opposite finite differences, 12 hops' r²SCAN prefactors moved by 0.08 of a decade (root mean square; 20%), but the harmonic approximation itself wasn't tested. At the same structures, 31 r²SCAN barriers differed in VASP by 0.05 eV (root mean square; 6%). Against the RPA at the same structures, 36 barriers of defects with H were on average 12% lower in r²SCAN, and 7 to 8% in HSE06 and DD-PBE0, while HISS's scattered by 12%. For 24 of bare vacancies, the root mean square difference was 5% in HSE06 and DD-PBE0, 10% in r²SCAN and 14% in HISS.", "lab_check": "We found no measured barrier or rate that is known to be this defect's, so these values are unchecked. Models of films' anneals and transistors' drift that were built on like calculations have missed their tests against measurements.", "cell": {"name": "cell 4", "atoms": "In24 Ga24 Zn24 O96", "side_Å": 12.96, "film's_density_g/cm³": 5.84, "defects_per_cm³": "5e+20"}, "search": "723 relaxations and 630 tried hops gave 456 minima and 274 saddles that were kept. Of those, 4 sites and 9 tops were converged at 540 eV and kept, which in r²SCAN at 300 °C have 99% of the defect's time and 92% of the resistance. The main ones are given.", "lowest_sites": [{"site": "O 130 (Ga2Zn)", "film's_change": {"furthest_move": "O by 0.82 Å", "move_over_0.5_Å": "1 O", "bonds_broken": "1 In–O and 1 Ga–O"}, "over_the_lowest_eV": {"r²SCAN": 0.0, "HSE06": 0.0, "DD-PBE0": 0.0, "HISS": 0.0, "HSE06, relaxed": 0.0}, "share_of_the_defect's_time_in_r²SCAN": {"100 °C": "60%", "400 °C": "38%"}}, {"site": "O 130 (Ga2Zn)", "film's_change": {"furthest_move": "O by 0.91 Å", "move_over_0.5_Å": "2 O", "bonds_broken": "1 In–O and 1 Ga–O", "bonds_made": "1 Zn–O"}, "over_the_lowest_eV": {"r²SCAN": 0.06, "HSE06": 0.1, "DD-PBE0": 0.11, "HISS": 0.18, "HSE06, relaxed": 0.1}, "share_of_the_defect's_time_in_r²SCAN": {"100 °C": "36%", "400 °C": "43%"}}], "lowest_way_across_in_r²SCAN": {"steps": 12, "sites": "O 144 (In2GaZn), O 164 (In2Ga), O 138 (In2Ga), O 136 (In3Ga), O 148 (InGa2Zn), O 117 (In3Ga), O 91 (In2Ga), O 130 (Ga2Zn), O 144 (In2GaZn)"}, "long-range_barrier_eV": {"r²SCAN": 1.48, "HSE06": 1.52, "DD-PBE0": 1.54, "HISS": 1.74, "HSE06, relaxed": 1.52}, "its_range_across_methods": {"eV": 0.27, "percent_of_their_mean": 17}, "that_barrier_plus_the_lowest_site's_formation_energy_eV": {"r²SCAN": 3.6, "HSE06": 3.8, "DD-PBE0": 4.63, "HISS": 4.85, "HSE06, relaxed": 3.85}, "plainly_relaxed_vacancies_over_the_lowest_site_in_r²SCAN_eV": {"least": 0.0, "median": 1.61}, "level_(+2/0)_between_the_lowest_forms,_from_the_conduction_edge_eV": {"r²SCAN": 0.43, "HSE06": 0.23, "DD-PBE0": -0.15, "HISS": 0.0, "HSE06, relaxed": 0.2}, "diffusivity": {"100 °C": {"log10_of_D_in_cm²/s": {"r²SCAN": -20.6, "HSE06": -21.4, "DD-PBE0": -21.8, "HISS": -23.9, "HSE06, relaxed": -21.4}, "range_in_decades": 3.3, "log10_of_D_at_the_edge": {"r²SCAN": -20.6, "HSE06": -21.4, "DD-PBE0": -25.8, "HISS": -24.2, "HSE06, relaxed": -21.4}}, "200 °C": {"log10_of_D_in_cm²/s": {"r²SCAN": -16.5, "DD-PBE0": -17.4, "HISS": -19.0, "HSE06, relaxed": -17.0}, "range_in_decades": 2.5, "log10_of_D_at_the_edge": {"r²SCAN": -16.5, "DD-PBE0": -20.5, "HISS": -19.3, "HSE06, relaxed": -17.0}}, "300 °C": {"log10_of_D_in_cm²/s": {"r²SCAN": -13.8, "HSE06": -14.3, "DD-PBE0": -14.5, "HISS": -15.8, "HSE06, relaxed": -14.3}, "range_in_decades": 2.0, "log10_of_D_at_the_edge": {"r²SCAN": -13.8, "HSE06": -14.3, "HSE06, relaxed": -14.3}}, "400 °C": {"log10_of_D_in_cm²/s": {"r²SCAN": -12.0, "HSE06": -12.4, "DD-PBE0": -12.6, "HISS": -13.6, "HSE06, relaxed": -12.3}, "range_in_decades": 1.7, "log10_of_D_at_the_edge": {"r²SCAN": -12.0, "HSE06": -12.4, "DD-PBE0": -14.6, "HISS": -13.8, "HSE06, relaxed": -12.3}}}, "Arrhenius_fit_of_D": {"activation_energy_eV": {"r²SCAN": 1.43, "HSE06": 1.51, "DD-PBE0": 1.53, "HISS": 1.71, "HSE06, relaxed": 1.51}, "log10_of_D0_in_cm²/s": {"r²SCAN": -1.2, "HSE06": -1.0, "DD-PBE0": -1.1, "HISS": -0.8, "HSE06, relaxed": -1.0}}, "notes": ["The defect was undone at 31 minima of charge +2, and the film gained under 0.05 eV at each."], "run_times": ["rough r²SCAN relaxations of a search, in our DFT code, 3 runs (168 atoms): 45 to 319 s each on 4 vCPUs (AMD EPYC).", "rough r²SCAN searches for saddles, from guesses or nudged elastic bands, with their descents, in our DFT code, 178 runs (167 atoms): 28 to 133 s each on one H200.", "rough r²SCAN searches for saddles, from guesses or nudged elastic bands, with their descents, in our DFT code, 32 runs (167 atoms): 41 to 176 s each on one H100.", "rough r²SCAN relaxations of a search, in our DFT code, 83 runs (168 atoms): 8 to 50 s each on one H200.", "rough r²SCAN relaxations of a search, in our DFT code, 16 runs (168 atoms): 13 to 34 s each on one H100.", "r²SCAN relaxation and single point, in our DFT code, 4 runs (167 atoms): 12 to 21 s each on one H200.", "single points in HSE06, DD-PBE0, HISS, with the search for lower states, in our DFT code, 12 runs (167 atoms): 37 to 50 s each on one H200.", "HSE06 relaxation and single point, in our DFT code, 4 runs (167 atoms): 20 to 43 s each on one H200.", "the whole cell's rough r²SCAN force constants, by finite differences, in our DFT code, 12 runs (167 atoms): 117 to 157 s each on one H200.", "r²SCAN saddle search and single point, in our DFT code, 7 runs (167 atoms): 13 to 25 s each on one H200.", "HSE06 saddle search and single point, in our DFT code, 7 runs (167 atoms): 26 to 43 s each on one H200.", "r²SCAN saddle search and single point, in our DFT code (167 atoms): 15 s on one H100.", "HSE06 saddle search and single point, in our DFT code (167 atoms): 29 s on one H100.", "the molecule O₂ in each method, in our DFT code (2 atoms): 231 s on 8 vCPUs (AMD EPYC).", "r²SCAN relaxation and single point, in our DFT code (167 atoms): 143 s on 8 vCPUs (AMD EPYC).", "single points in HSE06, DD-PBE0, HISS, with the search for lower states, in our DFT code (167 atoms): 56 s on one H100.", "HSE06 relaxation and single point, in our DFT code (167 atoms): 22 s on one H100."]}